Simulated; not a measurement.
{"material": "P6/mmm TaB₂(10-12) on R-3m CuRhO₂(01-12)", "family": "metals on semiconductors and insulators", "design": {"substrate": "CuRhO2", "film": "TaB2", "fit": 1}, "method": "One abrupt interface between two stoichiometric slabs in vacuum, at 0 K, with the film strained to the substrate. Indices are on the axes of each space group's standard setting. Each crystal was relaxed beforehand in r²SCAN+rVV10 in VASP. The learned potential PET-MAD ranked its faces and endings, and with D3 chose the arrangement, and but for magnetic metals and some other magnets set the film's thinning and inner displacements and each slab's far face, which DFT holds as they are. r²SCAN+rVV10 in our DFT code (PAW, 480 eV, dipole correction) relaxed up to 6 Å on each side of the interface, and the same atoms of each slab alone, for up to three pairs of endings. The values are those of the pair with the highest work of separation less the cost of its two cuts, which is the potential's less what the bare slabs gain in DFT. Band edges are those of the unstrained bulk crystals in HSE06, plus any spin–orbit shift from r²SCAN in VASP, lined up by the atoms' potentials in each slab's middle, and followed to the interface along any field there.", "check_against_measurements": {"summary": "The barriers were compared with published measurements on 249 pairs, whatever face was measured and with a pair's two barriers related by its measured gap, and were 0.45 eV off for electrons and 0.53 for holes (root mean square), with the largest misses on wide gaps. Their differences between two substrates under one metal beat predicting none, though for electrons only narrowly without the gaps of over 5 eV, but those between two metals on one substrate didn't: they were 0.44 eV off against 0.38, though 70% of those measured at 0.2 eV or more had the right sign. The works were compared with those of 62 pairs, mostly from liquid drops on ceramics or glass and then raised by 28% (the median by which the solid metals' calculated surface energies exceed their liquids' measured surface tensions), and were 0.76 J/m² too high on average, most of all on nitrides, SiC and diamond, and their differences were worse than predicting none (1.04 against 0.54 J/m²). The dipole is unchecked. Where two metals' barriers were calculated to differ by 0.65 eV or more, the measured difference was typically a third of that, so a ranking of metals is the calculation's, and may not hold in real contacts. The 25 electron barriers that were calculated at 0.6 eV or less, with 1.5 eV or more for holes, were 0.5 eV too low on average. About a fifth of the library was added after this comparison: most of its magnets, ordered alloys and semimetals, every crystal of over 24 atoms, and those with Pr, Nd or a noble gas. Eleven electron barriers with those metals, seven of them Cr's, were then 0.77 eV off, or 0.43 without Cr on BN, which was 2.2 eV too low. Three more were stopped unfinished.", "properties": {"electron barrier": {"bar": "missed, with an error in a change of substrate of 0.63 eV, against a bar of 0.40 and 1.31 for predicting no change", "least_change_taken_as_resolved": "0.65 eV"}, "hole barrier": {"bar": "missed, with an error in a change of substrate of 0.80 eV, against a bar of 0.40 and 1.71 for predicting no change", "least_change_taken_as_resolved": "0.8 eV"}}, "failed": {"a barrier's change between two metals on one substrate": "an error of 0.44 eV, against a bar of 0.40 and 0.38 for predicting no change", "work of separation": "an error in a change of 1.04 J/m², against a bar of 0.45 and 0.54 for predicting no change"}}, "known_limit": "Against measurements of liquid metals on crystals with a gap, this method's works of separation did worse than predicting no change. They are those of ideal, clean faces, and can be many times the measured ones, above all on diamond, SiC and nitrides. Our DFT code often warns that a k-mesh, which is shifted off Γ, lacks the crystal's symmetry. For 107 bulk crystals with that warning, the HSE06 gaps were within 0.1 eV of VASP's. Its effect on the slabs is untested.", "warnings": ["Nothing tests how far the two crystals would react in time, or whether this interface could be grown. Other faces, endings or oxygen contents can give very different values."], "caution": "Some of these results are doubtful; see the notes after them.", "substrate": {"formula": "CuRhO2", "space_group": "R-3m", "lattice_lengths_A": [3.072, 3.072, 17.074], "face": "(01-12)", "cells_in_the_ending": 1, "outer_planes_before_relaxing": "O, CuRh at 0.5 Å, O at 1.1 Å, O at 2.5 Å", "on_the_relaxed_bare_face": "each element's outermost atom lies at a depth of 0.0 Å for O, 0.5 Å for Rh and 0.6 Å for Cu", "hse06_gap_eV": 2.29, "r2scan_rvv10_gap_without_spin_orbit_coupling_eV": 1.0, "spin_orbit_coupling_included": true, "bare_ionisation_energy_eV": 5.81, "bare_electron_affinity_eV": 3.52}, "film": {"formula": "TaB2", "space_group": "P6/mmm", "lattice_lengths_A": [3.082, 3.082, 3.31], "face": "(10-12)", "cells_in_the_ending": 1, "outer_planes_before_relaxing": "Ta, B at 0.5 Å, B at 0.9 Å, Ta at 1.4 Å", "on_the_relaxed_bare_face": "each element's outermost atom lies at a depth of 0.0 Å for B and 0.0 Å for Ta", "note": "The lattice lengths are the unstrained crystal's, and the bare levels the strained film's.", "bare_work_function_eV": 4.21}, "fit": "2 cells of TaB₂(10-12) on 2 of CuRhO₂(01-12), with [1-210] along [01-1-1], in 36.6 Å² and 120 atoms; the film is strained by −2.2% and −3.3% in the plane and +1.6% along its normal", "values": {"electron_barrier_eV": 0.79, "hole_barrier_eV": 1.5, "work_of_separation_J_per_m2": 3.49, "shortest_distance_across_A": 1.47, "interface_dipole_eV": -0.1}, "standard_errors": {}, "definitions": {"electron_barrier_eV": "The substrate's conduction edge less the Fermi level.", "hole_barrier_eV": "The Fermi level less the substrate's valence edge.", "work_of_separation_J_per_m2": "The energy to part the interface into two relaxed slabs, with the film still strained.", "shortest_distance_across_A": "The shortest distance between an atom of the substrate and one of the film.", "interface_dipole_eV": "How far joining raises the film's levels against the substrate's, from where a common vacuum level puts them."}, "search": ["the learned potential PET-MAD, with D3's dispersion, relaxed 32 placings of 2 pairs of endings, and has a work of separation of 3.51 J/m² for this one", "CuRhO₂ ends, before relaxing and in one cell of its face, in O, CuRh at 0.5 Å, O at 1.1 Å, O at 2.5 Å", "TaB₂ ends, before relaxing and in one cell of its face, in Ta, B at 0.5 Å, B at 0.9 Å, Ta at 1.4 Å"], "other_endings": ["in the same DFT with TaB₂ ending in B, B at 0.5 Å, Ta at 0.9 Å, B at 1.4 Å, which ranks 1.33 J/m² behind: electron barrier 1.23 eV, hole barrier 1.06 eV, dipole +0.29 eV and work of separation 2.21 J/m², with a bare work function of 5.04 eV for TaB₂ and B–O nearest across (its joined cell's furthest atom, of B, moved 0.24 Å)"], "bonding": "shortest distance across 1.47 Å (B–O, the film's atom first); contacts within 1.17 times their covalent radii and 0.7 Å of both atoms' shortest: B–O 2.7 per nm² at 1.47 Å, Ta–O 5.5 per nm² at 1.95–2.32 Å, B–Cu 2.7 per nm² at 2.16 Å, Ta–Cu 5.5 per nm² at 2.57–2.81 Å, B–Rh 2.7 per nm² at 2.63 Å, Ta–Rh 8.2 per nm² at 2.77–3.09 Å", "structure": {"cell_A": [[0.0, 5.961, 0.0], [-6.144, 0.0, 0.0], [0.0, 0.0, 48.0]], "symbols": "O Cu Rh O O Cu Rh O O Cu Rh O O Cu Rh O O Cu Rh O O Cu Rh O O Cu Rh O O Cu Rh O O Cu Rh O O Cu Rh O O Cu Rh O O Cu Rh O O Cu Rh O O Cu Rh O O Cu Rh O O Cu Rh O O Cu Rh O O Cu Rh O B B Ta B B Ta B B Ta B B Ta B B Ta B B Ta B B Ta B B Ta B B Ta B B Ta B B Ta B B Ta B B Ta B B Ta B B Ta B B Ta", "substrate_atoms": 72, "positions_from_the_learned_potential_A": [[-3.08, 1.34, 7.36], [-3.08, 5.63, 8.02], [-1.54, 2.52, 7.83], [-3.08, 3.83, 8.35], [-1.54, 2.16, 9.79], [-1.53, 0.38, 10.25], [-3.07, 3.39, 10.35], [-1.54, 4.62, 10.89], [-3.07, 2.96, 12.35], [-3.07, 1.21, 12.9], [-1.54, 4.19, 12.9], [-3.07, 5.43, 13.44], [-1.54, 3.75, 14.89], [-1.54, 2.0, 15.44], [-3.07, 4.98, 15.44], [-1.54, 0.26, 15.98], [-3.07, 4.54, 17.43], [-3.07, 2.8, 17.98], [-1.54, 5.78, 17.98], [-3.07, 1.05, 18.52], [-1.54, 5.33, 19.97], [-1.54, 3.59, 20.52], [-3.07, 0.61, 20.52], [-1.54, 1.84, 21.06], [-0.0, 0.16, 22.51], [-3.07, 4.38, 23.06], [-1.54, 1.4, 23.06], [-3.07, 2.63, 23.6], [-1.53, 0.97, 25.06], [-1.51, 5.16, 25.45], [-3.07, 2.2, 25.61], [-1.56, 3.45, 26.06], [-0.02, 1.87, 27.69], [-2.32, 0.62, 28.99], [-1.57, 3.09, 28.28], [-3.13, 4.39, 28.67], [-0.0, 1.34, 7.36], [-0.0, 5.63, 8.02], [-4.61, 2.52, 7.83], [-0.0, 3.83, 8.35], [-4.61, 2.16, 9.79], [-4.61, 0.38, 10.25], [-0.0, 3.39, 10.35], [-4.61, 4.62, 10.89], [-6.14, 2.96, 12.35], [-6.14, 1.21, 12.9], [-4.61, 4.19, 12.9], [-6.14, 5.43, 13.44], [-4.61, 3.75, 14.89], [-4.61, 2.0, 15.44], [-6.14, 4.98, 15.44], [-4.61, 0.26, 15.98], [-6.14, 4.54, 17.43], [-6.14, 2.8, 17.98], [-4.61, 5.78, 17.98], [-6.14, 1.05, 18.52], [-4.61, 5.33, 19.97], [-4.61, 3.59, 20.52], [-6.14, 0.61, 20.52], [-4.61, 1.84, 21.06], [-3.07, 0.16, 22.51], [-6.14, 4.38, 23.06], [-4.61, 1.4, 23.06], [-6.14, 2.63, 23.6], [-4.61, 0.97, 25.05], [-4.65, 5.16, 25.43], [-0.0, 2.24, 25.57], [-4.58, 3.46, 26.03], [-3.08, 1.82, 27.67], [-0.1, 0.08, 27.55], [-4.6, 3.09, 28.14], [-0.02, 4.36, 28.11], [-1.5, 4.42, 40.64], [-0.71, 2.93, 40.38], [-2.96, 2.93, 39.77], [-5.35, 2.93, 39.54], [-4.63, 1.44, 39.05], [-0.78, 4.42, 38.41], [-3.15, 4.42, 37.96], [-2.39, 2.93, 37.49], [-4.73, 2.93, 37.05], [-0.91, 2.93, 36.54], [-0.17, 1.44, 36.07], [-2.52, 4.42, 35.61], [-4.86, 4.42, 35.13], [-4.13, 2.93, 34.66], [-0.33, 2.93, 34.17], [-2.67, 2.93, 33.71], [-1.93, 1.45, 33.24], [-4.27, 4.42, 32.76], [-0.45, 4.42, 32.31], [-5.82, 2.95, 31.79], [-2.04, 2.93, 31.35], [-4.3, 2.96, 30.65], [-3.63, 1.42, 30.45], [-5.96, 1.48, 29.98], [-1.5, 1.44, 40.64], [-0.71, 5.91, 40.38], [-2.96, 5.91, 39.77], [-5.35, 5.91, 39.54], [-4.63, 4.42, 39.05], [-0.78, 1.44, 38.41], [-3.15, 1.44, 37.96], [-2.39, 5.91, 37.49], [-4.73, 5.91, 37.05], [-0.91, 5.91, 36.54], [-0.17, 4.42, 36.07], [-2.52, 1.44, 35.61], [-4.86, 1.44, 35.14], [-4.14, 5.92, 34.65], [-0.33, 5.92, 34.17], [-2.67, 5.92, 33.73], [-1.94, 4.41, 33.24], [-4.27, 1.45, 32.75], [-0.44, 1.46, 32.27], [-5.84, 5.92, 31.82], [-2.05, 5.91, 31.45], [-4.32, 5.89, 30.73], [-3.5, 4.45, 30.11], [-5.99, 4.46, 30.07]], "relaxed_positions_A": [[-3.08, 1.34, 7.36], [-3.08, 5.63, 8.02], [-1.54, 2.52, 7.83], [-3.08, 3.83, 8.35], [-1.54, 2.16, 9.79], [-1.53, 0.38, 10.25], [-3.07, 3.39, 10.35], [-1.54, 4.62, 10.89], [-3.07, 2.96, 12.35], [-3.07, 1.21, 12.9], [-1.54, 4.19, 12.9], [-3.07, 5.43, 13.44], [-1.54, 3.75, 14.89], [-1.54, 2.0, 15.44], [-3.07, 4.98, 15.44], [-1.54, 0.26, 15.98], [-3.07, 4.54, 17.43], [-3.07, 2.8, 17.98], [-1.54, 5.78, 17.98], [-3.07, 1.05, 18.52], [-1.54, 5.33, 19.97], [-1.54, 3.59, 20.52], [-3.07, 0.61, 20.52], [-1.54, 1.84, 21.06], [0.0, 0.16, 22.51], [-3.07, 4.38, 23.06], [-1.54, 1.4, 23.06], [-3.07, 2.63, 23.6], [-1.53, 0.96, 25.05], [-1.52, 5.15, 25.44], [-3.06, 2.19, 25.6], [-1.55, 3.45, 26.03], [-0.03, 1.86, 27.69], [-2.32, 0.56, 28.98], [-1.57, 3.08, 28.31], [-3.12, 4.37, 28.72], [-0.0, 1.34, 7.36], [-0.0, 5.63, 8.02], [-4.61, 2.52, 7.83], [-0.0, 3.83, 8.35], [-4.61, 2.16, 9.79], [-4.61, 0.38, 10.25], [-0.0, 3.39, 10.35], [-4.61, 4.62, 10.89], [-6.14, 2.96, 12.35], [-6.14, 1.21, 12.9], [-4.61, 4.19, 12.9], [-6.14, 5.43, 13.44], [-4.61, 3.75, 14.89], [-4.61, 2.0, 15.44], [-6.14, 4.98, 15.44], [-4.61, 0.26, 15.98], [-6.14, 4.54, 17.43], [-6.14, 2.8, 17.98], [-4.61, 5.78, 17.98], [-6.14, 1.05, 18.52], [-4.61, 5.33, 19.97], [-4.61, 3.59, 20.52], [-6.14, 0.61, 20.52], [-4.61, 1.84, 21.06], [-3.07, 0.16, 22.51], [-6.14, 4.38, 23.06], [-4.61, 1.4, 23.06], [-6.14, 2.63, 23.6], [-4.61, 0.97, 25.04], [-4.63, 5.16, 25.4], [-0.01, 2.23, 25.57], [-4.59, 3.45, 25.97], [-3.07, 1.79, 27.66], [-0.14, 0.06, 27.56], [-4.6, 3.07, 28.12], [-0.02, 4.33, 28.11], [-1.54, 4.43, 40.69], [-0.75, 2.94, 40.43], [-2.99, 2.94, 39.81], [-5.39, 2.94, 39.59], [-4.67, 1.45, 39.1], [-0.82, 4.43, 38.45], [-3.19, 4.43, 38.01], [-2.43, 2.94, 37.53], [-4.77, 2.94, 37.1], [-0.95, 2.94, 36.59], [-0.21, 1.45, 36.12], [-2.56, 4.43, 35.66], [-4.88, 4.43, 35.17], [-4.15, 2.94, 34.69], [-0.35, 2.94, 34.21], [-2.66, 2.94, 33.75], [-1.93, 1.46, 33.25], [-4.27, 4.43, 32.85], [-0.43, 4.43, 32.33], [-5.8, 2.95, 31.81], [-2.04, 2.94, 31.35], [-4.29, 2.97, 30.72], [-3.6, 1.44, 30.48], [-5.92, 1.47, 29.96], [-1.54, 1.45, 40.69], [-0.75, 5.92, 40.43], [-2.99, 5.92, 39.81], [-5.39, 5.92, 39.59], [-4.67, 4.43, 39.1], [-0.82, 1.45, 38.45], [-3.19, 1.45, 38.01], [-2.43, 5.92, 37.53], [-4.77, 5.92, 37.1], [-0.95, 5.92, 36.59], [-0.21, 4.43, 36.12], [-2.56, 1.45, 35.66], [-4.89, 1.45, 35.18], [-4.15, 5.93, 34.69], [-0.34, 5.93, 34.21], [-2.67, 5.93, 33.75], [-1.94, 4.42, 33.25], [-4.26, 1.46, 32.8], [-0.42, 1.47, 32.27], [-5.82, 5.93, 31.83], [-2.05, 5.92, 31.47], [-4.3, 5.9, 30.74], [-3.51, 4.45, 30.13], [-5.96, 4.47, 30.05]], "largest_force_eV_per_A": 0.032}, "notes_on_the_results": {"warnings": ["The joined cell has rearranged, moving an atom of Cu in CuRhO₂ by 1.3 Å, and another search could end elsewhere."]}, "run_times": ["structure search with the learned potential PET-MAD and D3 (120 atoms): 149 s on 16 vCPUs (AMD EPYC).", "r²SCAN+rVV10 potentials and edges of a bulk crystal in our DFT code (4 atoms): 7 s on 16 vCPUs (AMD EPYC).", "HSE06 band edges of a bulk crystal in our DFT code (4 atoms): 7 s on 16 vCPUs (AMD EPYC).", "r²SCAN+rVV10 relaxation of a slab in our DFT code, 5 runs (48 to 120 atoms): 42 to 829 s each on 16 vCPUs (AMD EPYC, Intel Xeon).", "r²SCAN+rVV10 single point of a slab in our DFT code, 5 runs (48 to 120 atoms): 28 to 346 s each on 16 vCPUs (Intel Xeon)."]}